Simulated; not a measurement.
{"formula": "LiCa2AtO6", "space_group": "R-3", "property": "band gap", "method": {"name": "HSE06, without phonons or spin–orbit coupling, but for the values that name the coupling", "program": "dft", "known_error": "In our tests on 150 semiconductors to which it gave 1 to 4 eV, HSE06 missed the measured gap by 0.3 eV on average, and was up to about 1 eV too narrow in ionic ones."}, "notes": ["The change that spin–orbit coupling makes to the gap is from HSE06 made self-consistent with it.", "In our tests on 16 gaps under 4 eV, HSE06 with the coupling was 0.2 eV narrower than measured on average, and it can be 1 eV narrower in an ionic crystal.", "Coordinates of k are in the reciprocal axes of the conventional cell.", "The remaining notes are on the crystal's structure and ground state.", "Nearly all the compounds of At from which the hull is built are copies of like elements' compounds, so a missing competing phase is likelier than usual.", "Spin–orbit coupling, left out unless a result names it, is strong in At. In our r²SCAN tests it raised four astatides' formation energies by 0.2 eV per At atom, lowered KAtF₄'s by as much, and narrowed the astatides' gaps by up to 0.9 eV."], "values": {"band_gap_eV": 3.11, "gap_type": "indirect", "valence_top_at": "zone-boundary point k = (0.5, 0, 0.5)", "conduction_bottom_at": "Γ", "least_direct_gap_eV": 3.32, "least_direct_gap_at": "Γ", "band_gap_with_spin_orbit_eV": 3.16, "least_direct_gap_with_spin_orbit_eV": 3.36}, "structure": {"cell": {"a": 5.668, "c": 13.551}, "sites": [["Li", "3a", 0, 0, 0], ["Ca", "6c", 0, 0, 0.2575], ["At", "3b", 0, 0, 0.5], ["O", "18f", 0.0211, 0.4196, 0.2514]], "relaxed_in": "r²SCAN", "starting_structure": "a guess, made by putting other elements into another crystal's structure, with its cell estimated from like compounds, by learned potentials and a fit to DFT's volumes"}, "ground_state": {"method": "r²SCAN", "program": "dft", "energy_above_hull_meV_per_atom": 39, "band_gap_eV": 2.05, "band_gap_with_spin_orbit_eV": 2.09, "magnetic_order": "none"}, "run_times": {"this_property": ["HSE06 single point (10 atoms, 4×4×4 k-mesh): 17 s on 16 vCPUs (Intel Xeon).", "HSE06 single point with band energies (10 atoms, 3×3×3 k-mesh, bands at 1 k-point): 16 s on 16 vCPUs (Intel Xeon).", "HSE06+SOC single point with band energies (10 atoms, 3×3×3 k-mesh, bands at 1 k-point): 63 s on 16 vCPUs (Intel Xeon).", "Together these used 26 vCPU-minutes."]}}